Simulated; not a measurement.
{"material": "P6₃/mmc AuSn(10-10) on Amm2 BaTiO₃(100)", "family": "metals on semiconductors and insulators", "design": {"substrate": "BaTiO3 Amm2", "film": "AuSn", "fit": 1}, "method": "One abrupt interface between two stoichiometric slabs in vacuum, at 0 K, with the film strained to the substrate. Indices are on the axes of each space group's standard setting. Each crystal was relaxed beforehand in r²SCAN+rVV10 in VASP. The learned potential PET-MAD ranked its faces and endings, and with D3 chose the arrangement, and but for magnetic metals and some other magnets set the film's thinning and inner displacements and each slab's far face, which DFT holds as they are. r²SCAN+rVV10 in our DFT code (PAW, 480 eV, dipole correction) relaxed up to 6 Å on each side of the interface, and the same atoms of each slab alone, for up to three pairs of endings. The values are those of the pair with the highest work of separation less the cost of its two cuts, which is the potential's less what the bare slabs gain in DFT. Band edges are those of the unstrained bulk crystals in HSE06, plus any spin–orbit shift from r²SCAN in VASP, lined up by the atoms' potentials in each slab's middle, and followed to the interface along any field there.", "check_against_measurements": {"summary": "The barriers were compared with published measurements on 249 pairs, whatever face was measured and with a pair's two barriers related by its measured gap, and were 0.45 eV off for electrons and 0.53 for holes (root mean square), with the largest misses on wide gaps. Their differences between two substrates under one metal beat predicting none, though for electrons only narrowly without the gaps of over 5 eV, but those between two metals on one substrate didn't: they were 0.44 eV off against 0.38, though 70% of those measured at 0.2 eV or more had the right sign. The works were compared with those of 62 pairs, mostly from liquid drops on ceramics or glass and then raised by 28% (the median by which the solid metals' calculated surface energies exceed their liquids' measured surface tensions), and were 0.76 J/m² too high on average, most of all on nitrides, SiC and diamond, and their differences were worse than predicting none (1.04 against 0.54 J/m²). The dipole is unchecked. Where two metals' barriers were calculated to differ by 0.65 eV or more, the measured difference was typically a third of that, so a ranking of metals is the calculation's, and may not hold in real contacts. The 25 electron barriers that were calculated at 0.6 eV or less, with 1.5 eV or more for holes, were 0.5 eV too low on average. About a fifth of the library was added after this comparison: most of its magnets, ordered alloys and semimetals, every crystal of over 24 atoms, and those with Pr, Nd or a noble gas. Eleven electron barriers with those metals, seven of them Cr's, were then 0.77 eV off, or 0.43 without Cr on BN, which was 2.2 eV too low. Three more were stopped unfinished.", "properties": {"electron barrier": {"bar": "missed, with an error in a change of substrate of 0.63 eV, against a bar of 0.40 and 1.31 for predicting no change", "least_change_taken_as_resolved": "0.65 eV"}, "hole barrier": {"bar": "missed, with an error in a change of substrate of 0.80 eV, against a bar of 0.40 and 1.71 for predicting no change", "least_change_taken_as_resolved": "0.8 eV"}}, "failed": {"a barrier's change between two metals on one substrate": "an error of 0.44 eV, against a bar of 0.40 and 0.38 for predicting no change", "work of separation": "an error in a change of 1.04 J/m², against a bar of 0.45 and 0.54 for predicting no change"}}, "known_limit": "Against measurements of liquid metals on crystals with a gap, this method's works of separation did worse than predicting no change. They are those of ideal, clean faces, and can be many times the measured ones, above all on diamond, SiC and nitrides.", "warnings": ["Nothing tests how far the two crystals would react in time, or whether this interface could be grown. Other faces, endings or oxygen contents can give very different values."], "caution": "Some of these results are doubtful; see the notes after them.", "substrate": {"formula": "BaTiO3", "space_group": "Amm2", "lattice_lengths_A": [3.972, 5.668, 5.683], "face": "(100)", "cells_in_the_ending": 1, "outer_planes_before_relaxing": "TiO₂, BaO at 2.0 Å", "on_the_relaxed_bare_face": "each element's outermost atom lies at a depth of 0.0 Å for O, 0.1 Å for Ti and 1.9 Å for Ba", "hse06_gap_eV": 3.52, "r2scan_rvv10_gap_without_spin_orbit_coupling_eV": 2.44, "spin_orbit_coupling_included": true, "bare_ionisation_energy_eV": 7.51, "bare_electron_affinity_eV": 4.0}, "film": {"formula": "AuSn", "space_group": "P6_3/mmc", "lattice_lengths_A": [4.334, 4.334, 5.586], "face": "(10-10)", "cells_in_the_ending": 1, "outer_planes_before_relaxing": "Sn, Au₂ at 1.3 Å, Sn at 2.5 Å", "on_the_relaxed_bare_face": "each element's outermost atom lies at a depth of 0.0 Å for Sn and 1.2 Å for Au", "note": "The lattice lengths are the unstrained crystal's, and the bare levels the strained film's.", "bare_work_function_eV": 4.4}, "fit": "4 cells of AuSn(10-10) on 6 of BaTiO₃(100), with [0001] along [010], in 96.6 Å² and 214 atoms; the film is strained by +1.5% and −1.7% in the plane and +0.4% along its normal", "values": {"electron_barrier_eV": 0.2, "hole_barrier_eV": 3.31, "work_of_separation_J_per_m2": 0.76, "shortest_distance_across_A": 2.13, "interface_dipole_eV": 0.2}, "standard_errors": {"electron_barrier_eV": 0.2, "hole_barrier_eV": 0.2, "interface_dipole_eV": 0.2}, "definitions": {"electron_barrier_eV": "The substrate's conduction edge less the Fermi level.", "hole_barrier_eV": "The Fermi level less the substrate's valence edge.", "work_of_separation_J_per_m2": "The energy to part the interface into two relaxed slabs, with the film still strained.", "shortest_distance_across_A": "The shortest distance between an atom of the substrate and one of the film.", "interface_dipole_eV": "How far joining raises the film's levels against the substrate's, from where a common vacuum level puts them.", "standard_errors": "Rough allowances for tied endings, a field in a slab, charge in r²SCAN's bands or a semimetal's gap on the k-mesh. They aren't statistical, and leave out the method's own error."}, "search": ["the learned potential PET-MAD, with D3's dispersion, relaxed 32 placings of 2 pairs of endings, and has a work of separation of 0.91 J/m² for this one", "BaTiO₃ ends, before relaxing and in one cell of its face, in TiO₂, BaO at 2.0 Å", "AuSn ends, before relaxing and in one cell of its face, in Sn, Au₂ at 1.3 Å, Sn at 2.5 Å"], "other_endings": ["in the same DFT with BaTiO₃ ending in BaO, TiO₂ at 2.0 Å, which ranks 0.18 J/m² behind: electron barrier 0.99 eV, hole barrier 2.52 eV, dipole +3.01 eV and work of separation 0.58 J/m², with a bare ionisation energy of 3.91 eV for BaTiO₃ and Sn–O nearest across (its joined cell's furthest atom, of Sn, moved 0.64 Å)"], "bonding": "shortest distance across 2.13 Å (Sn–O, the film's atom first); contacts within 1.17 times their covalent radii and 0.7 Å of both atoms' shortest: Sn–O 4.1 per nm² at 2.13–2.18 Å, Au–Ti 4.1 per nm² at 3.11–3.43 Å", "structure": {"cell_A": [[-4.003, 4.013, 0.0], [-12.072, -12.04, 0.0], [0.0, 0.0, 48.0]], "symbols": "Ba O Ti O O Ba O Ti O O Ba O Ti O O Ba O Ti O O Ba O Ti O O Ba O Ti O O Ba O Ti O O Ba O Ti O O Ba O Ti O O Ba O Ti O O Ba O Ti O O Ba O Ti O O Ba O Ti O O Ba O Ti O O Ba O Ti O O Ba O Ti O O Ba O Ti O O Ba O Ti O O Ba O Ti O O Ba O Ti O O Ba O Ti O O Ba O Ti O O Ba O Ti O O Ba O Ti O O Ba O Ti O O Ba O Ti O O Ba O Ti O O Ba O Ti O O Ba O Ti O O Ba O Ti O O Sn Au Au Sn Sn Au Au Sn Sn Au Au Sn Sn Au Au Sn Sn Au Au Sn Sn Au Au Sn Sn Au Au Sn Sn Au Au Sn Sn Au Au Sn Sn Au Au Sn Sn Au Au Sn Sn Au Au Sn Sn Au Au Sn Sn Au Au Sn Sn Au Au Sn Sn Au Au Sn", "substrate_atoms": 150, "positions_from_the_learned_potential_A": [[-12.06, -8.03, 7.37], [-9.99, -5.96, 7.32], [-10.08, -6.05, 9.21], [-10.01, -7.96, 9.23], [-11.99, -5.98, 9.23], [-12.06, -8.02, 11.26], [-9.99, -5.96, 11.25], [-10.09, -6.06, 13.22], [-10.01, -7.95, 13.22], [-11.97, -5.97, 13.22], [-12.06, -8.02, 15.21], [-9.99, -5.97, 15.21], [-10.09, -6.06, 17.2], [-10.01, -7.95, 17.2], [-11.97, -5.97, 17.2], [-12.06, -8.02, 19.18], [-9.99, -5.97, 19.18], [-10.1, -6.05, 21.12], [-10.01, -7.92, 21.18], [-11.97, -5.95, 21.18], [-12.13, -7.98, 23.16], [-9.97, -5.91, 23.14], [-10.17, -6.08, 25.0], [-10.02, -7.92, 25.06], [-11.95, -5.9, 25.01], [-12.05, -4.02, 7.37], [-5.98, -5.96, 7.32], [-10.07, -2.04, 9.21], [-10.0, -3.95, 9.23], [-7.98, -5.98, 9.23], [-12.04, -4.01, 11.26], [-5.98, -5.96, 11.25], [-10.08, -2.05, 13.22], [-10.0, -3.93, 13.22], [-7.96, -5.97, 13.22], [-8.04, -8.02, 15.21], [-9.98, -1.95, 15.21], [-10.08, -2.05, 17.2], [-10.0, -3.93, 17.2], [-7.96, -5.97, 17.2], [-8.04, -8.02, 19.18], [-9.98, -1.95, 19.18], [-6.09, -6.04, 21.11], [-9.99, -3.9, 21.17], [-7.94, -5.94, 21.18], [-8.02, -7.96, 23.15], [-9.97, -1.96, 23.26], [-6.24, -5.91, 25.13], [-10.02, -3.89, 25.3], [-8.0, -5.9, 25.14], [-8.03, -4.02, 7.37], [-5.97, -1.95, 7.32], [-6.05, -2.04, 9.21], [-5.99, -3.95, 9.23], [-7.97, -1.97, 9.23], [-8.03, -4.01, 11.26], [-5.97, -1.95, 11.25], [-6.07, -2.05, 13.22], [-5.98, -3.93, 13.22], [-7.95, -1.96, 13.22], [-8.03, -4.01, 15.21], [-5.97, -1.95, 15.21], [-6.07, -2.05, 17.2], [-5.98, -3.93, 17.2], [-7.95, -1.96, 17.2], [-8.03, -4.01, 19.18], [-5.97, -1.95, 19.18], [-6.05, -2.06, 21.1], [-5.97, -3.94, 21.17], [-7.93, -1.96, 21.18], [-8.07, -3.94, 23.22], [-5.96, -2.0, 23.16], [-5.85, -2.1, 24.99], [-5.92, -3.95, 25.13], [-7.73, -1.86, 25.34], [-8.02, -0.0, 7.37], [-1.96, -1.95, 7.32], [-6.04, 1.97, 9.21], [-5.98, 0.07, 9.23], [-3.95, -1.97, 9.23], [-8.02, 0.0, 11.26], [-1.96, -1.95, 11.25], [-2.05, -2.05, 13.22], [-5.97, 0.08, 13.22], [-3.94, -1.96, 13.22], [-4.02, -4.01, 15.21], [-1.96, -1.95, 15.21], [-2.05, -2.05, 17.2], [-5.97, 0.08, 17.2], [-3.94, -1.96, 17.2], [-4.02, -4.01, 19.18], [-1.96, -1.95, 19.18], [-6.04, 1.95, 21.11], [-5.95, 0.08, 21.18], [-3.91, -1.97, 21.18], [-7.98, -0.06, 23.16], [-5.9, 2.08, 23.14], [-6.07, 1.88, 25.0], [-5.9, 0.11, 25.01], [-3.91, -1.97, 25.06], [-4.01, -0.0, 7.37], [-14.02, -9.98, 7.32], [-2.03, 1.97, 9.21], [-1.97, 0.07, 9.23], [-3.94, 2.05, 9.23], [-4.01, 0.0, 11.26], [-14.02, -9.98, 11.25], [-2.04, 1.97, 13.22], [-1.96, 0.08, 13.22], [-3.93, 2.06, 13.22], [-4.01, 0.01, 15.21], [-14.02, -9.98, 15.21], [-2.04, 1.97, 17.2], [-1.96, 0.08, 17.2], [-3.93, 2.06, 17.2], [-4.01, 0.01, 19.18], [-14.02, -9.98, 19.18], [-2.03, 1.96, 21.11], [-1.93, 0.1, 21.18], [-3.9, 2.06, 21.17], [-3.95, 0.02, 23.15], [-14.03, -9.96, 23.25], [-1.89, 1.8, 25.14], [-1.89, 0.05, 25.14], [-3.89, 2.03, 25.3], [-16.07, -8.03, 7.37], [-10.0, -9.98, 7.32], [-14.09, -6.05, 9.21], [-14.03, -7.96, 9.23], [-12.0, -9.99, 9.23], [-16.07, -8.02, 11.26], [-10.01, -9.98, 11.25], [-10.1, -10.07, 13.22], [-14.02, -7.95, 13.22], [-11.98, -9.98, 13.22], [-12.07, -12.03, 15.21], [-10.0, -9.98, 15.21], [-10.1, -10.07, 17.2], [-14.02, -7.95, 17.2], [-11.98, -9.98, 17.2], [-12.07, -12.03, 19.18], [-10.0, -9.98, 19.18], [-10.12, -10.06, 21.1], [-14.02, -7.92, 21.18], [-11.99, -9.97, 21.18], [-16.0, -8.06, 23.22], [-10.05, -9.97, 23.16], [-10.16, -9.86, 24.99], [-13.92, -7.72, 25.34], [-12.0, -9.92, 25.13], [-12.89, -10.85, 40.68], [-5.32, 2.68, 39.5], [-3.34, 0.69, 39.5], [-5.84, 0.18, 38.36], [-2.35, -0.33, 37.03], [-11.91, -11.88, 35.84], [-13.91, -9.87, 35.84], [-4.35, 1.67, 34.56], [-12.91, -10.87, 33.35], [-5.32, 2.68, 32.09], [-3.38, 0.6, 32.09], [-5.88, 0.18, 30.78], [-2.42, -0.39, 29.6], [-15.84, -7.94, 28.67], [-13.76, -10.08, 28.22], [-4.23, 1.67, 27.41], [-3.84, -1.82, 40.68], [-8.34, -0.33, 39.5], [-6.35, -2.32, 39.5], [-8.86, -2.83, 38.36], [-5.37, -3.34, 37.03], [-2.86, -2.85, 35.84], [-4.86, -0.84, 35.84], [-7.37, -1.34, 34.56], [-3.86, -1.84, 33.35], [-4.35, -4.29, 32.09], [-6.39, -2.32, 32.11], [-8.98, -2.74, 30.95], [-5.37, -3.31, 29.61], [-2.87, -2.76, 28.2], [-4.94, -0.92, 28.24], [-7.59, -1.29, 27.38], [-6.86, -4.83, 40.68], [-11.36, -3.34, 39.5], [-9.37, -5.33, 39.5], [-11.88, -5.84, 38.36], [-8.39, -6.35, 37.03], [-5.88, -5.86, 35.84], [-7.88, -3.85, 35.84], [-10.39, -4.35, 34.56], [-6.88, -4.85, 33.35], [-7.45, -7.39, 32.09], [-9.38, -5.32, 32.09], [-11.88, -5.87, 30.78], [-8.44, -6.42, 29.6], [-6.09, -5.71, 28.23], [-7.95, -3.77, 28.67], [-10.39, -4.23, 27.41], [-9.87, -7.84, 40.68], [-14.38, -6.35, 39.5], [-12.39, -8.34, 39.5], [-14.9, -8.85, 38.36], [-11.4, -9.36, 37.03], [-8.89, -8.87, 35.84], [-10.89, -6.86, 35.84], [-13.41, -7.36, 34.56], [-9.9, -7.86, 33.35], [-14.38, -6.38, 32.11], [-12.34, -8.35, 32.09], [-14.81, -8.97, 30.95], [-11.37, -9.36, 29.61], [-8.98, -8.95, 28.24], [-10.8, -6.88, 28.2], [-13.37, -7.58, 27.39]], "relaxed_positions_A": [[-12.06, -8.03, 7.37], [-9.99, -5.96, 7.32], [-10.08, -6.05, 9.21], [-10.01, -7.96, 9.23], [-11.99, -5.98, 9.23], [-12.06, -8.02, 11.26], [-9.99, -5.96, 11.25], [-10.09, -6.06, 13.22], [-10.01, -7.95, 13.22], [-11.97, -5.97, 13.22], [-12.06, -8.02, 15.21], [-9.99, -5.97, 15.21], [-10.09, -6.06, 17.2], [-10.01, -7.95, 17.2], [-11.97, -5.97, 17.2], [-12.06, -8.02, 19.18], [-9.99, -5.97, 19.18], [-10.1, -6.05, 21.14], [-10.01, -7.93, 21.18], [-11.97, -5.95, 21.17], [-12.11, -7.99, 23.17], [-9.97, -5.92, 23.14], [-10.14, -6.11, 25.02], [-10.0, -7.95, 25.07], [-11.93, -5.93, 25.04], [-12.05, -4.02, 7.37], [-5.98, -5.96, 7.32], [-10.07, -2.04, 9.21], [-10.0, -3.95, 9.23], [-7.98, -5.98, 9.23], [-12.04, -4.01, 11.26], [-5.98, -5.96, 11.25], [-10.08, -2.05, 13.22], [-10.0, -3.93, 13.22], [-7.96, -5.97, 13.22], [-8.04, -8.02, 15.21], [-9.98, -1.95, 15.21], [-10.08, -2.05, 17.2], [-10.0, -3.93, 17.2], [-7.96, -5.97, 17.2], [-8.04, -8.02, 19.18], [-9.98, -1.95, 19.18], [-6.09, -6.04, 21.14], [-9.99, -3.9, 21.17], [-7.95, -5.94, 21.17], [-8.01, -7.98, 23.17], [-9.99, -1.93, 23.22], [-6.23, -5.91, 25.13], [-10.03, -3.83, 25.23], [-8.01, -5.89, 25.14], [-8.03, -4.02, 7.37], [-5.97, -1.95, 7.32], [-6.05, -2.04, 9.21], [-5.99, -3.95, 9.23], [-7.97, -1.97, 9.23], [-8.03, -4.01, 11.26], [-5.97, -1.95, 11.25], [-6.07, -2.05, 13.22], [-5.98, -3.93, 13.22], [-7.95, -1.96, 13.22], [-8.03, -4.01, 15.21], [-5.97, -1.95, 15.21], [-6.07, -2.05, 17.2], [-5.98, -3.93, 17.2], [-7.95, -1.96, 17.2], [-8.03, -4.01, 19.18], [-5.97, -1.95, 19.18], [-6.06, -2.06, 21.12], [-5.97, -3.93, 21.17], [-7.93, -1.95, 21.18], [-8.08, -3.93, 23.23], [-5.96, -1.97, 23.16], [-5.89, -2.08, 25.01], [-5.94, -3.92, 25.13], [-7.81, -1.86, 25.27], [-8.02, -0.0, 7.37], [-1.96, -1.95, 7.32], [-6.04, 1.97, 9.21], [-5.98, 0.07, 9.23], [-3.95, -1.97, 9.23], [-8.02, 0.0, 11.26], [-1.96, -1.95, 11.25], [-2.05, -2.05, 13.22], [-5.97, 0.08, 13.22], [-3.94, -1.96, 13.22], [-4.02, -4.01, 15.21], [-1.96, -1.95, 15.21], [-2.05, -2.05, 17.2], [-5.97, 0.08, 17.2], [-3.94, -1.96, 17.2], [-4.02, -4.01, 19.18], [-1.96, -1.95, 19.18], [-6.04, 1.96, 21.14], [-5.95, 0.08, 21.17], [-3.92, -1.96, 21.18], [-7.99, -0.05, 23.17], [-5.91, 2.08, 23.14], [-6.11, 1.92, 25.02], [-5.93, 0.12, 25.04], [-3.94, -1.95, 25.07], [-4.01, -0.0, 7.37], [-14.02, -9.98, 7.32], [-2.03, 1.97, 9.21], [-1.97, 0.07, 9.23], [-3.94, 2.05, 9.23], [-4.01, 0.0, 11.26], [-14.02, -9.98, 11.25], [-2.04, 1.97, 13.22], [-1.96, 0.08, 13.22], [-3.93, 2.06, 13.22], [-4.01, 0.01, 15.21], [-14.02, -9.98, 15.21], [-2.04, 1.97, 17.2], [-1.96, 0.08, 17.2], [-3.93, 2.06, 17.2], [-4.01, 0.01, 19.18], [-14.02, -9.98, 19.18], [-2.02, 1.95, 21.14], [-1.93, 0.09, 21.17], [-3.9, 2.06, 21.17], [-3.97, 0.04, 23.17], [-14.0, -9.99, 23.22], [-1.89, 1.81, 25.13], [-1.88, 0.04, 25.14], [-3.83, 2.02, 25.23], [-16.07, -8.03, 7.37], [-10.0, -9.98, 7.32], [-14.09, -6.05, 9.21], [-14.03, -7.96, 9.23], [-12.0, -9.99, 9.23], [-16.07, -8.02, 11.26], [-10.01, -9.98, 11.25], [-10.1, -10.07, 13.22], [-14.02, -7.95, 13.22], [-11.98, -9.98, 13.22], [-12.07, -12.03, 15.21], [-10.0, -9.98, 15.21], [-10.1, -10.07, 17.2], [-14.02, -7.95, 17.2], [-11.98, -9.98, 17.2], [-12.07, -12.03, 19.18], [-10.0, -9.98, 19.18], [-10.11, -10.06, 21.12], [-14.02, -7.92, 21.18], [-11.98, -9.97, 21.17], [-16.0, -8.07, 23.23], [-10.02, -9.97, 23.16], [-10.14, -9.9, 25.01], [-13.93, -7.8, 25.27], [-11.97, -9.94, 25.13], [-12.9, -10.86, 40.69], [-5.33, 2.68, 39.51], [-3.34, 0.69, 39.51], [-5.84, 0.18, 38.37], [-2.35, -0.34, 37.04], [-11.91, -11.88, 35.85], [-13.91, -9.87, 35.85], [-4.36, 1.66, 34.57], [-12.92, -10.88, 33.36], [-5.34, 2.67, 32.07], [-3.38, 0.62, 32.11], [-5.87, 0.16, 30.78], [-2.46, -0.37, 29.61], [-15.89, -7.94, 28.61], [-13.86, -10.06, 28.24], [-4.29, 1.65, 27.33], [-3.84, -1.83, 40.69], [-8.34, -0.33, 39.51], [-6.36, -2.32, 39.51], [-8.86, -2.83, 38.37], [-5.37, -3.35, 37.04], [-2.86, -2.85, 35.85], [-4.86, -0.84, 35.85], [-7.37, -1.35, 34.57], [-3.86, -1.85, 33.36], [-4.35, -4.31, 32.12], [-6.39, -2.34, 32.07], [-8.98, -2.75, 30.91], [-5.38, -3.39, 29.61], [-2.89, -2.79, 28.29], [-4.99, -0.96, 28.26], [-7.61, -1.31, 27.32], [-6.86, -4.84, 40.69], [-11.36, -3.34, 39.51], [-9.38, -5.33, 39.51], [-11.88, -5.84, 38.37], [-8.39, -6.36, 37.04], [-5.88, -5.86, 35.85], [-7.88, -3.85, 35.85], [-10.39, -4.36, 34.57], [-6.88, -4.86, 33.36], [-7.43, -7.39, 32.11], [-9.39, -5.34, 32.07], [-11.9, -5.86, 30.78], [-8.42, -6.47, 29.61], [-6.07, -5.8, 28.24], [-7.95, -3.83, 28.61], [-10.41, -4.29, 27.33], [-9.88, -7.85, 40.69], [-14.38, -6.35, 39.51], [-12.39, -8.34, 39.51], [-14.9, -8.85, 38.37], [-11.41, -9.37, 37.04], [-8.9, -8.87, 35.85], [-10.9, -6.86, 35.85], [-13.41, -7.37, 34.57], [-9.9, -7.87, 33.36], [-14.41, -6.38, 32.07], [-12.36, -8.35, 32.12], [-14.82, -8.97, 30.91], [-11.45, -9.38, 29.61], [-9.02, -8.99, 28.26], [-10.84, -6.89, 28.29], [-13.37, -7.6, 27.32]], "largest_force_eV_per_A": 0.035}, "notes_on_the_results": {"warnings": ["The Fermi level has reached r²SCAN's own conduction band, whose carriers hold it back, so the barriers are less sure. The edges are read just behind the relaxed atoms."]}, "run_times": ["structure search with the learned potential PET-MAD and D3 (214 atoms): 493 s on 16 vCPUs (AMD EPYC).", "r²SCAN+rVV10 potentials and edges of a bulk crystal in our DFT code (5 atoms): 17 s on 16 vCPUs (Intel Xeon).", "HSE06 band edges of a bulk crystal in our DFT code (5 atoms): 19 s on 16 vCPUs (Intel Xeon).", "r²SCAN+rVV10 relaxation of a slab in our DFT code, 5 runs (64 to 214 atoms): 121 to 2,283 s each on 16 vCPUs (AMD EPYC, Intel Xeon).", "r²SCAN+rVV10 single point of a slab in our DFT code, 2 runs (214 atoms): 329 to 557 s each on 60 vCPUs (AMD EPYC, Intel Xeon).", "r²SCAN+rVV10 single point of a slab in our DFT code, 3 runs (64 to 150 atoms): 165 to 212 s each on 16 vCPUs (AMD EPYC, Intel Xeon)."]}